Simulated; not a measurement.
{"step": "CH3* → CH2* + H*", "face": "tetragonal WSi₂(112)", "method": "r²SCAN+rVV10 single points in two plane-wave PAW programs, our DFT code and VASP 6.6.1 (at 600 eV, mostly on its GW or hard potentials, with real-space projectors and from a rough start in RPBE), on a saddle and the minima on its two sides, as rev-vdW-DF2 made them from a learned potential's path. They share the slab of 84 atoms, the k-mesh and the smearing. Both values are without spin, so that they can be compared. rev-vdW-DF2 found no moment at the saddle, though r²SCAN may have a lower, magnetic state. The minima needn't be the lowest states of the reactants and products, and a star marks what is adsorbed. This tests the programs, and says nothing of the functional's own error.", "bonded": {"before": "C to 1 Si", "top": "C to 1 Si and 1 W; H to 1 Si and 1 W", "after": "C to 1 Si and 1 W; H to 1 Si and 1 W"}, "top_above_the_minimum_before_it_eV": {"our DFT code": 1.528, "VASP": 1.519, "difference": "0.009 eV, 0.6% of their mean size"}, "top_above_the_minimum_after_it_eV": {"our DFT code": 0.158, "VASP": 0.156, "difference": "0.002 eV, 1.3% of their mean size"}, "run_times": ["r²SCAN+rVV10 single point on a slab in our DFT code, with a search for lower electronic states, 3 runs (88 atoms): 127 to 190 s each on 16 vCPUs (AMD EPYC)."]}